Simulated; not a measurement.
{"formula": "SrGe2S5", "space_group": "Fd-3m", "property": "infrared spectrum", "method": {"name": "r²SCAN+rVV10, from the harmonic vibrations at Γ and the Born charges, with the response to a field in r²SCAN", "program": "dft", "known_error": "In our tests of r²SCAN on 200 measured infrared and Raman lines of 41 crystals, half of the frequencies were within 1.6% and nine in ten within 7%, soft ones worst, but no intensity was compared with a measurement."}, "notes": ["Only a few kinds of bond are examined in naming a mode's motion, so it may also stretch others.", "The lines are at their harmonic, transverse frequencies, and a negative one is imaginary. Stability away from Γ wasn't calculated. Intensities are areas, averaged over directions and for a mole of the formula as it's written. A relative one has the largest as 100, and is null where symmetry forbids the line. Only the main shares of the kinetic energy are given.", "The remaining notes are on the crystal's structure and ground state.", "The gap in r²SCAN+rVV10 is typically 20 to 30% too narrow, by our tests."], "values": {"infrared_active_lines": 8, "strongest_line_cm-1": null, "as_calculated_for_the_unstable_structure": {"strongest_line_cm-1": 404, "its_intensity_km_per_mol": 1066, "total_intensity_km_per_mol": 2110, "highest_polar_longitudinal_frequency_cm-1": 459, "lines": [{"frequency_cm-1": -25, "symmetry": "T2u", "relative_intensity": null, "raman_active": false, "kinetic_energy": "Sr 55%, S 29%, Ge 16%"}, {"frequency_cm-1": 51, "symmetry": "Eu", "relative_intensity": null, "raman_active": false, "kinetic_energy": "Sr 96%"}, {"frequency_cm-1": 57, "symmetry": "T1g", "relative_intensity": null, "raman_active": false, "kinetic_energy": "S 65%, Ge 35%", "motion": "turns Ge₄S₁₀ groups"}, {"frequency_cm-1": 61, "symmetry": "T1u", "relative_intensity": 22, "raman_active": false, "kinetic_energy": "Sr 65%, S 25%"}, {"frequency_cm-1": 62, "symmetry": "T2g", "relative_intensity": null, "raman_active": true, "kinetic_energy": "Ge 52%, S 48%", "motion": "shifts Ge₄S₁₀ groups"}, {"frequency_cm-1": 76, "symmetry": "T2u", "relative_intensity": null, "raman_active": false, "kinetic_energy": "Sr 40%, S 32%, Ge 29%"}, {"frequency_cm-1": 80, "symmetry": "T1u", "relative_intensity": 6, "raman_active": false, "kinetic_energy": "Sr 89%"}, {"frequency_cm-1": 90, "symmetry": "T1g", "relative_intensity": null, "raman_active": false, "kinetic_energy": "S 82%, Ge 18%", "motion": "bends Ge₄S₁₀ groups"}, {"frequency_cm-1": 105, "symmetry": "Eg", "relative_intensity": null, "raman_active": true, "kinetic_energy": "Ge 58%, S 42%", "motion": "bends Ge₄S₁₀ groups"}, {"frequency_cm-1": 107, "symmetry": "T2u", "relative_intensity": null, "raman_active": false, "kinetic_energy": "S 88%", "motion": "bends Ge₄S₁₀ groups"}, {"frequency_cm-1": 109, "symmetry": "Eu", "relative_intensity": null, "raman_active": false, "kinetic_energy": "Ge 54%, S 44%", "motion": "bends Ge₄S₁₀ groups"}, {"frequency_cm-1": 117, "symmetry": "A2u", "relative_intensity": null, "raman_active": false, "kinetic_energy": "Sr 93%"}, {"frequency_cm-1": 141, "symmetry": "T2g", "relative_intensity": null, "raman_active": true, "kinetic_energy": "S 67%, Ge 33%", "motion": "bends Ge₄S₁₀ groups"}, {"frequency_cm-1": 141, "symmetry": "T1u", "relative_intensity": 8, "raman_active": false, "kinetic_energy": "S 58%, Ge 33%", "motion": "bends Ge₄S₁₀ groups"}, {"frequency_cm-1": 156, "symmetry": "T2u", "relative_intensity": null, "raman_active": false, "kinetic_energy": "S 74%, Ge 23%", "motion": "bends Ge₄S₁₀ groups"}, {"frequency_cm-1": 159, "symmetry": "T1g", "relative_intensity": null, "raman_active": false, "kinetic_energy": "S 77%, Ge 23%", "motion": "bends Ge₄S₁₀ groups"}, {"frequency_cm-1": 168, "symmetry": "Eu", "relative_intensity": null, "raman_active": false, "kinetic_energy": "S 97%", "motion": "bends Ge₄S₁₀ groups"}, {"frequency_cm-1": 175, "symmetry": "Eg", "relative_intensity": null, "raman_active": true, "kinetic_energy": "S 99%", "motion": "bends Ge₄S₁₀ groups"}, {"frequency_cm-1": 177, "symmetry": "T1u", "relative_intensity": 4, "raman_active": false, "kinetic_energy": "S 57%, Ge 37%", "motion": "bends Ge₄S₁₀ groups"}, {"frequency_cm-1": 179, "symmetry": "T2g", "relative_intensity": null, "raman_active": true, "kinetic_energy": "S 79%, Ge 21%", "motion": "bends Ge₄S₁₀ groups"}, {"frequency_cm-1": 187, "symmetry": "T1u", "relative_intensity": 23, "raman_active": false, "kinetic_energy": "S 79%", "motion": "bends Ge₄S₁₀ groups"}, {"frequency_cm-1": 192, "symmetry": "T2g", "relative_intensity": null, "raman_active": true, "kinetic_energy": "S 76%, Ge 24%", "motion": "bends Ge₄S₁₀ groups"}, {"frequency_cm-1": 208, "symmetry": "A1g", "relative_intensity": null, "raman_active": true, "kinetic_energy": "Ge 73%, S 27%", "motion": "bends Ge₄S₁₀ groups"}, {"frequency_cm-1": 223, "symmetry": "A2u", "relative_intensity": null, "raman_active": false, "kinetic_energy": "Ge 65%, S 28%", "motion": "bends Ge₄S₁₀ groups"}, {"frequency_cm-1": 352, "symmetry": "A1g", "relative_intensity": null, "raman_active": true, "kinetic_energy": "S 100%", "motion": "stretches Ge–S symmetrically"}, {"frequency_cm-1": 352, "symmetry": "A2u", "relative_intensity": null, "raman_active": false, "kinetic_energy": "S 100%", "motion": "stretches Ge–S symmetrically"}, {"frequency_cm-1": 352, "symmetry": "T1u", "relative_intensity": 3, "raman_active": false, "kinetic_energy": "S 92%", "motion": "stretches Ge–S"}, {"frequency_cm-1": 359, "symmetry": "T2g", "relative_intensity": null, "raman_active": true, "kinetic_energy": "S 91%", "motion": "stretches Ge–S"}, {"frequency_cm-1": 372, "symmetry": "T1g", "relative_intensity": null, "raman_active": false, "kinetic_energy": "S 77%, Ge 23%", "motion": "stretches Ge–S antisymmetrically"}, {"frequency_cm-1": 376, "symmetry": "T2u", "relative_intensity": null, "raman_active": false, "kinetic_energy": "S 77%, Ge 23%", "motion": "stretches Ge–S antisymmetrically"}, {"frequency_cm-1": 386, "symmetry": "Eg", "relative_intensity": null, "raman_active": true, "kinetic_energy": "S 59%, Ge 41%", "motion": "stretches Ge–S"}, {"frequency_cm-1": 397, "symmetry": "T2g", "relative_intensity": null, "raman_active": true, "kinetic_energy": "S 67%, Ge 33%", "motion": "stretches Ge–S"}, {"frequency_cm-1": 401, "symmetry": "Eu", "relative_intensity": null, "raman_active": false, "kinetic_energy": "S 56%, Ge 44%", "motion": "stretches Ge–S"}, {"frequency_cm-1": 404, "symmetry": "T1u", "relative_intensity": 100, "raman_active": false, "kinetic_energy": "S 66%, Ge 34%", "motion": "stretches Ge–S"}, {"frequency_cm-1": 447, "symmetry": "T1u", "relative_intensity": 33, "raman_active": false, "kinetic_energy": "S 73%, Ge 27%", "motion": "stretches Ge–S"}, {"frequency_cm-1": 450, "symmetry": "T2g", "relative_intensity": null, "raman_active": true, "kinetic_energy": "S 72%, Ge 28%", "motion": "stretches Ge–S"}, {"frequency_cm-1": 476, "symmetry": "A2u", "relative_intensity": null, "raman_active": false, "kinetic_energy": "S 71%, Ge 28%", "motion": "stretches Ge–S"}, {"frequency_cm-1": 479, "symmetry": "A1g", "relative_intensity": null, "raman_active": true, "kinetic_energy": "S 73%, Ge 27%", "motion": "stretches Ge–S"}]}}, "structure": {"origin_choice": 2, "cell": {"a": 14.666}, "sites": [["Sr", "16c", 0, 0, 0], ["Ge", "32e", 0.2903, 0.2903, 0.2903], ["S", "32e", 0.2059, 0.2059, 0.2059], ["S", "48f", 0.4472, 0.125, 0.125]], "relaxed_in": "r²SCAN+rVV10", "starting_structure": "a guess, made by putting other elements into another crystal's structure, and relaxing or resizing it with learned potentials"}, "ground_state": {"method": "r²SCAN+rVV10", "program": "dft", "energy_above_hull_meV_per_atom": 3, "magnetic_order": "none"}, "notes_on_the_results": {"notes": ["By symmetry, the optical modes are 3A1g + 3Eg + 7T2g, seen in Raman spectra alone; 8T1u, seen in infrared spectra alone; and 4A2u + 4Eu + 4T1g + 5T2u, seen in neither.", "No line or strength counts as a value, since the structure is unstable.", "The Born charges, as means over directions and each element's atoms, are 3.02 for Sr, 2.43 for Ge and −1.58 for S. A line's dipole needn't follow from the mean Born charges, since their principal values run from −2.69 to −0.57 for S. A flat surface's strongest phonon polariton, at which the permittivity is −1, lies at 456 cm⁻¹, and most of its motion is that of lines of higher frequency than the one at 404 cm⁻¹.", "An imaginary frequency means that in r²SCAN+rVV10 the crystal would distort along that vibration. Moving the atoms along the vibration at 25i cm⁻¹ would lower the space group to I-42d, R32 or Ima2, or further, depending on how its components are combined."]}, "run_times": {"this_property": ["r²SCAN+rVV10 finite-difference Γ-point phonons with their ground state (32 atoms, 3×3×3 k-mesh): 95 s on 16 vCPUs (AMD EPYC).", "r²SCAN DFPT permittivity and Born charges with their ground state (32 atoms, 3×3×3 k-mesh, further k-points of its own for the field's response): 32 s on 16 vCPUs (AMD EPYC).", "Together these used 34 vCPU-minutes."]}}